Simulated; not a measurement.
{"formula": "Y3Pt4Si6", "space_group": "P2_1/m", "property": "plasma frequency and Fermi velocity", "method": {"name": "r²SCAN", "program": "The DFT code and BoltzTraP2 26.3.1", "known_error": "In our tests on 28 metals, its plasma frequencies missed the measured ones by 13% in the median and were mostly too high, most of all in the magnets Fe and FeSn, at 1.7 and 2.6 times the measured."}, "notes": ["BoltzTraP2 interpolated the bands from 2508 irreducible k-points. The sums over the Fermi surface are at 300 K, without spin–orbit coupling. The plasma frequency is Drude's, unscreened. All electrons are taken to have one mean free path λ, which isn't calculated. Correlations that make electrons heavier are left out."], "values": {"plasma_frequency_eV": 3.93, "rms_fermi_velocity_1e5_m_per_s": 5.6, "resistivity_times_mean_free_path_1e-16_ohm_m2": 18.7, "lowest_plasma_frequency_eV": 2.78, "highest_plasma_frequency_eV": 5.19, "resistivity_times_mean_free_path_along_best_axis_1e-16_ohm_m2": 11.3, "resistivity_times_mean_free_path_along_worst_axis_1e-16_ohm_m2": 35.0}, "structure": {"cell": {"a": 8.508, "b": 4.235, "c": 12.916, "beta": 99.54}, "sites": [["Y", "2e", 0.0701, 0.25, 0.3139], ["Y", "2e", 0.5864, 0.25, 0.3125], ["Y", "2e", 0.7657, 0.25, 0.0616], ["Pt", "2e", 0.1501, 0.25, 0.5874], ["Pt", "2e", 0.4693, 0.25, 0.876], ["Pt", "2e", 0.6461, 0.25, 0.5981], ["Pt", "2e", 0.9682, 0.25, 0.8757], ["Si", "2e", 0.1235, 0.25, 0.0698], ["Si", "2e", 0.1937, 0.25, 0.7759], ["Si", "2e", 0.3777, 0.25, 0.4979], ["Si", "2e", 0.4118, 0.25, 0.0695], ["Si", "2e", 0.696, 0.25, 0.7845], ["Si", "2e", 0.8727, 0.25, 0.5049]], "relaxed_in": "r²SCAN", "starting_structure": "a guess, made by putting other elements into another crystal's structure, and relaxing or resizing it with learned potentials"}, "ground_state": {"method": "r²SCAN", "program": "dft", "energy_above_hull_meV_per_atom": 0, "magnetic_order": "none"}, "notes_on_the_results": {"notes": ["The plasma frequency is 5.19 eV along b, 3.43 at 4° from a and 2.78 at 4° from the normal to the ab plane, with a root mean square of 3.93. On their own k-mesh, these sums have 0.33 states per eV and atom at the Fermi level.", "The resistivity times λ is 11.3 × 10⁻¹⁶ Ω m² along b, 23.3 at 4° from a and 35.0 at 4° from the normal to the ab plane, with a harmonic mean of 18.7."]}, "run_times": {"this_property": ["r²SCAN single point with band energies, 13 runs (26 atoms, 96 k-points): from 21 s (bands at 52 k-points) to 2.0 min (bands at 627 k-points) on 16 vCPUs, summing to 14 min.", "BoltzTraP2, band interpolation and Boltzmann transport, 5 runs (26 atoms): from 4 s (11 bands, 52 irreducible k-points) to 30 s (12 bands, 2,508 irreducible k-points) on 4 vCPUs, summing to 49 s.", "Together these used 3.9 vCPU-hours."]}}